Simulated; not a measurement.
{"film": "amorphous InGaZnO₄ (cooled at 3 K/ps)", "defect": "an added N₂ molecule", "series": "N₂ molecules in amorphous InGaZnO₄ (cooled at 3 K/ps), from site to site", "method": "Plane-wave PAW DFT in our DFT code, at the one k-point (¼, ¼, ¼) and at the film's own fixed lattice. r²SCAN found the structures, with the middle of a smooth cutoff at 330 eV in the searches and then at 540 eV. HSE06, DD-PBE0 and HISS are single points at those structures, at 510 eV. DD-PBE0 has 1/ε∞ = 0.275 of exact exchange, by the film's calculated ε∞, and HISS is a double range-separated hybrid. An even number of electrons was relaxed without spin, and then tested for a lower magnetic state in r²SCAN, but not in the hybrids. \"HSE06, relaxed\" is no single point, but has each structure converged again in HSE06. At each charge DFT relaxed starting structures about the site. Where a first round of those gave a form of the wanted sort, with an even number of electrons, a learned potential proposed more. The lowest form of that sort was taken, which needn't be the lowest in the cell. Where hops were searched, it then settled, step by step, into any lower minimum that it reaches with its charge kept, either over less than 0.2 eV or, if that minimum is no hop away, by a way no higher than its lowest hop. The film wasn't annealed about it. Only whole, neutral N₂ was searched. The first starts lay within about 3.5 Å of the chosen O, and were followed wherever they relaxed to. No dispersion correction was added, which would lower a molecule's energy in the film. Its turning and rattling are treated as harmonic vibrations, which is crude in a wide void. A hop moves the defect by over 1.5 Å, or changes which anions are bonded to each other. It keeps its charge all the way, and in r²SCAN has a barrier back of at least 0.15 eV. Ways on which the charge leaves for a band weren't aimed at, and don't count. A hop may only cross the void that it's in, and leaving that can take several times as much, so the lowest doesn't show how mobile it is. It starts beside its cell's widest void, so the barriers to leaving that are probably higher than those between narrower places. A hop's barrier is r²SCAN's highest saddle over the start, with no zero-point energy or correction for images. Where it has several, those within 0.1 eV of that one were tested too, and some lower ones, as where its prefactor is large. Its rate adds the waiting time over any of them that lengthens the wait by a quarter or more in some method. An untested one may still be the slowest. A rate is along that one way, and counts no time in any minimum but the start. A hop's end may fall further. A single hop may be undone, so these aren't the activation energies of diffusion. Climbing-image nudged elastic bands (NEBs) ran towards the likeliest neighbouring minima. A saddle was sought at each hump, and any that converged was relaxed down both sides, until saddles, or NEBs with no hump, joined the two ends, or a few rounds had run. The lowest hops found are given, with each sort of end in turn. Rates are from harmonic transition-state theory with quantum modes and no thermal expansion, times Skodje and Truhlar's tunnelling factor for a parabolic barrier. A prefactor is one saddle's rate divided by exp(−barrier/kT), so it includes the zero-point energy, which the barrier leaves out. Every method's rate has r²SCAN's prefactor, in which any other mode within 15 cm⁻¹ of zero counts as 15. The modes are the whole cell's, at the lower cutoff. Structures and charges are r²SCAN's. A way that was still unjoined after a few rounds of NEBs was dropped, unless those put it under every joined hop, in which case more were run. In, Ga and Zn count as bonded to O, F or N within 2.65, 2.35 and 2.5 Å, and to Cl within 0.35 more. Two anions are bonded within 2.1 Å, or 2.3 with Cl. A metal's count of O leaves out an added O₂. Its bond to O is broken or made if it passes that length by 0.15 Å on both sides.", "film's_making": "The film is modelled by 8 cubic, periodic and stoichiometric cells of 168 atoms, with no surface and no hydrogen of their own. A learned potential cooled each from a melt, at 3 K/ps from 1,900 to 700 K, at no pressure. r²SCAN relaxed the cells to zero pressure, though a cube keeps a shear stress of about 1 GPa, and aged them: it put a vacancy (neutral, and +2) or a proton at each O, or a hydride beside each metal atom, relaxed, undid that and relaxed again, and kept any form that was over 0.04 eV lower with no O–O or metal–metal bond. A wider search can still find lower ones. A sputtered or ALD film isn't made so, and its structure may differ.", "known_errors": "At 14 sites of seven such defects in two compositions, r²SCAN's search was repeated with about twice the starts and paths. Two, of F and Cl in an O's place, found lower starts and hadn't ended. Of the others' 14 lowest barriers, eight stayed within 0.05 eV, and six fell, by 3 to 23%, so a lower hop is often missed. Converged again in cells four times as large, in r²SCAN at the lower cutoff, 13 barriers moved by 0.06 eV (root mean square; 4% of their mean), and one of them by about 20%. Another, which moves 26 atoms, didn't converge there. At the same structures, 94 r²SCAN barriers, none of them O₂'s, differed in VASP by 0.05 eV (root mean square; 4% of their mean), and the oxide ion's by 9%. Against the RPA at the same structures, 131 barriers of F, Cl, N₂ and the oxide ion differed by 8% in r²SCAN, 4% in HSE06, 5% in DD-PBE0 and 14% in HISS (root mean squares, over their mean of 1.3 eV). These defects' prefactors weren't tested, and nor was the harmonic approximation.", "lab_check": "We know of no measured barrier or rate that is surely this defect's, so these values are unchecked.", "cell": {"atoms": "In24 Ga24 Zn24 O96", "side_Å": 12.85, "film's_density_g/cm³": 5.88}, "site": "cell 3, site 87, an O that was chosen beside its cell's widest void", "charges": [{"charge": "0", "start": {"it_is": "an N₂ molecule", "bonds": ["N–N at 1.097 Å"], "its_anions": [{"atom": "N", "its_metals_(and_how_many_O_each_has)": "none", "Bader_charge_e": -0.03}, {"atom": "N", "its_metals_(and_how_many_O_each_has)": "none", "Bader_charge_e": -0.07}]}, "search": "12 relaxations at neighbouring places, 20 NEBs and 14 saddles, some of which may be the same", "hops": [{"hop": "N₂ moves to another place", "its_move_Å": 3.93, "saddles_on_the_way": 3, "film's_change": {"furthest_move": "N by 4.57 Å", "move_over_0.5_Å": "2 N, 6 O and 2 Zn", "bonds_broken": "1 In–O, 2 Ga–O and 3 Zn–O", "bonds_made": "1 In–O, 3 Ga–O and 6 Zn–O"}, "saddle": {"its_unstable_mode_moves_most": "N", "bonds": ["N–N at 1.101 Å"], "its_anions": [{"atom": "N", "its_metals_(and_how_many_O_each_has)": "In at 2.60 Å (6 O)", "Bader_charge_e": -0.06}, {"atom": "N", "its_metals_(and_how_many_O_each_has)": "Zn at 2.45 Å (4 O)", "Bader_charge_e": -0.05}], "atoms_within_3.5_Å_of_the_moving_N_xyz": "N 0.00 0.00 0.00; N 0.54 -0.24 -0.93; O 1.77 1.59 0.70; In 2.22 -0.54 1.24; Zn -0.36 -2.51 -0.78; O -1.39 1.91 -1.22; O -1.65 -1.19 -1.78; In 0.03 2.73 0.15; O 1.47 -2.46 0.11; Ga -1.43 0.51 -2.45; O -1.63 -2.54 0.65; O 1.08 -1.27 2.82; Zn -2.95 -1.45 -0.25; O -1.85 2.31 1.46; O 3.29 -0.32 -0.52", "imaginary_wavenumber_cm⁻¹": 119}, "end": {"it_is": "an N₂ molecule", "bonds": ["N–N at 1.097 Å"], "its_anions": [{"atom": "N", "its_metals_(and_how_many_O_each_has)": "Zn at 2.48 Å (4 O)", "Bader_charge_e": -0.02}, {"atom": "N", "its_metals_(and_how_many_O_each_has)": "none", "Bader_charge_e": -0.11}]}, "end_over_the_start_eV": {"r²SCAN": 0.94, "HSE06": 1.02, "DD-PBE0": 1.03, "HISS": 1.14}, "barrier_eV": {"r²SCAN": 1.9, "HSE06": 1.98, "DD-PBE0": 2.0, "HISS": 2.18, "HSE06, relaxed": 1.98}, "barrier's_range_across_methods": {"eV": 0.28, "percent_of_their_mean": 14}, "zero-point_change_eV": -0.04, "rates": {"100 °C": {"prefactor_THz": 69.0, "log10_of_the_rate_per_second": {"r²SCAN": -11.8, "HSE06": -12.9, "DD-PBE0": -13.2, "HISS": -15.6, "HSE06, relaxed": -12.9}, "range_in_decades": 3.8}, "250 °C": {"prefactor_THz": 57.0, "log10_of_the_rate_per_second": {"r²SCAN": -4.5, "HSE06": -5.3, "DD-PBE0": -5.5, "HISS": -7.2, "HSE06, relaxed": -5.4}, "range_in_decades": 2.7}, "400 °C": {"prefactor_THz": 52.0, "log10_of_the_rate_per_second": {"r²SCAN": -0.5, "HSE06": -1.1, "DD-PBE0": -1.3, "HISS": -2.6, "HSE06, relaxed": -1.1}, "range_in_decades": 2.1}}, "notes": ["At the end, relaxing in HSE06 led to another structure, with a move of 0.6 Å, so that has no value."]}], "barriers_of_the_other_hops_that_were_found,_in_r²SCAN_at_the_lower_cutoff_eV": [2.25, 2.26, 3.1]}], "note_on_the_runs": "A run of rough relaxations has up to four, with the time of all and the steps of the longest.", "run_times": ["rough r²SCAN relaxations of a search, in our DFT code, 3 runs (170 atoms): 536 to 1,848 s each on 4 vCPUs (AMD EPYC, Intel Xeon).", "rough r²SCAN bands, with their saddles and descents, in our DFT code, 20 runs (170 atoms): 200 to 5,718 s each on 4 vCPUs (AMD EPYC, Intel Xeon).", "r²SCAN saddle search and single point, in our DFT code (170 atoms): 388 s on 8 vCPUs (Intel Xeon).", "single points in HSE06, DD-PBE0, HISS, with the search for lower states, in our DFT code, 2 runs (170 atoms): 57 to 61 s each on one H100.", "HSE06 saddle search and single point, in our DFT code (170 atoms): 39 s on one H100.", "r²SCAN relaxation and single point, in our DFT code (170 atoms): 199 s on 8 vCPUs (AMD EPYC).", "HSE06 relaxation and single point, in our DFT code (170 atoms): 30 s on one H100.", "the whole cell's rough r²SCAN force constants, by finite differences, in our DFT code, 2 runs (170 atoms): 206 to 224 s each on one H100."]}